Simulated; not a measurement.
{"material": "Cmc2₁ Y₃GaO₆(110) on P4₂/mnm ZnF₂(101)", "family": "junctions of semiconductors and insulators", "design": {"substrate": "ZnF2", "film": "Y3GaO6", "fit": 1}, "method": "One abrupt interface between two stoichiometric slabs in vacuum, at 0 K, with the film strained to the substrate. Indices are on the axes of each space group's standard setting. Each crystal was relaxed beforehand in r²SCAN+rVV10 in VASP. The learned potential PET-MAD ranked its faces and endings, and with D3 chose the arrangement, and but for magnetic metals and some other magnets set the film's thinning and inner displacements and each slab's far face, which DFT holds as they are. r²SCAN+rVV10 in our DFT code (PAW, 480 eV, dipole correction) relaxed up to 6 Å on each side of the interface, and the same atoms of each slab alone, for up to three pairs of endings. The values are those of the pair with the highest work of separation less the cost of its two cuts, which is the potential's less what the bare slabs gain in DFT. Band edges are those of the unstrained bulk crystals in HSE06, plus any spin–orbit shift from r²SCAN in VASP, lined up by the atoms' potentials in each slab's middle, and followed to the interface along any field there.", "check_against_measurements": {"summary": "The valence offsets were compared with published measurements on 103 pairs, whatever face was measured, and the conduction offsets on 40, many of them derived from measured gaps. They were 0.91 and 0.93 eV off (root mean square). Half of the valence offsets were within 0.38 eV, but 19 missed by over 1 eV, and the worst by 3.9 eV. Sorted afterwards, those with a face that is said to be made neutral by a partly filled plane, or with a warning of a field, did no better than predicting no change, and those with a gap of over 6 eV were about 1.2 eV off. The work and the dipole are unchecked. About a fifth of the library was added after this comparison: most of its magnets, ordered alloys and semimetals, every crystal of over 24 atoms, and those with Pr, Nd or a noble gas.", "properties": {"valence offset": {"bar": "missed, with a mean error in a change of 0.92 eV, against a bar of 0.35 and 1.76 for predicting no change", "least_change_taken_as_resolved": "0.95 eV"}, "conduction offset": {"bar": "missed, with a mean error in a change of 0.70 eV, against a bar of 0.35 and 1.42 for predicting no change", "least_change_taken_as_resolved": "0.95 eV"}}}, "warnings": ["Nothing tests how far the two crystals would react in time, or whether this interface could be grown. Other faces, endings or oxygen contents can give very different values."], "caution": "Some of these results are doubtful; see the notes after them.", "substrate": {"formula": "ZnF2", "space_group": "P4_2/mnm", "lattice_lengths_A": [4.683, 4.683, 3.132], "face": "(101)", "cells_in_the_ending": 1, "outer_planes_before_relaxing": "F₂, Zn₂ at 0.8 Å, F₂ at 1.6 Å, F₂ at 2.6 Å", "on_the_relaxed_bare_face": "each element's outermost atom lies at a depth of 0.0 Å for F and 0.8 Å for Zn", "hse06_gap_eV": 6.15, "r2scan_rvv10_gap_without_spin_orbit_coupling_eV": 4.2, "spin_orbit_coupling_included": true, "bare_ionisation_energy_eV": 9.83, "bare_electron_affinity_eV": 3.68}, "film": {"formula": "Y3GaO6", "space_group": "Cmc2_1", "lattice_lengths_A": [8.82, 11.061, 5.396], "face": "(110)", "cells_in_the_ending": 1, "outer_planes_before_relaxing": "O, YO at 0.4 Å, GaO at 1.1 Å, YO at 1.9 Å", "on_the_relaxed_bare_face": "each element's outermost atom lies at a depth of 0.0 Å for O, 0.3 Å for Y and 0.8 Å for Ga", "note": "The lattice lengths are the unstrained crystal's, and the bare levels the strained film's.", "hse06_gap_eV": 5.43, "r2scan_rvv10_gap_without_spin_orbit_coupling_eV": 4.34, "spin_orbit_coupling_included": true, "bare_ionisation_energy_eV": 6.46, "bare_electron_affinity_eV": 1.02}, "fit": "2 cells of Y₃GaO₆(110) on 3 of ZnF₂(101), with [001] along [10-1], in 79.1 Å² and 246 atoms; the film is strained by +4.4% and −0.7% in the plane and −1.1% along its normal", "values": {"valence_offset_eV": 2.3, "conduction_offset_eV": 1.59, "work_of_separation_J_per_m2": 1.17, "shortest_distance_across_A": 1.9, "interface_dipole_eV": -1.07, "alignment": "staggered (type II), with the lower conduction edge in ZnF₂ and the higher valence edge in Y₃GaO₆"}, "standard_errors": {}, "definitions": {"valence_offset_eV": "The film's valence edge less the substrate's.", "conduction_offset_eV": "The film's conduction edge less the substrate's.", "work_of_separation_J_per_m2": "The energy to part the interface into two relaxed slabs, with the film still strained.", "shortest_distance_across_A": "The shortest distance between an atom of the substrate and one of the film.", "interface_dipole_eV": "How far joining raises the film's levels against the substrate's, from where a common vacuum level puts them."}, "search": ["the learned potential PET-MAD, with D3's dispersion, relaxed 32 placings, and has a work of separation of 1.25 J/m² for this one", "ZnF₂ ends, before relaxing and in one cell of its face, in F₂, Zn₂ at 0.8 Å, F₂ at 1.6 Å, F₂ at 2.6 Å", "Y₃GaO₆ ends, before relaxing and in one cell of its face, in O, YO at 0.4 Å, GaO at 1.1 Å, YO at 1.9 Å"], "other_endings": [], "bonding": "shortest distance across 1.90 Å (O–Zn, the film's atom first); contacts within 1.17 times their covalent radii and 0.7 Å of both atoms' shortest: O–Zn 5.1 per nm² at 1.90–2.03 Å, Y–F 7.6 per nm² at 2.21–2.45 Å", "structure": {"cell_A": [[0.0, 5.634, 0.0], [-14.049, 0.0, 0.0], [0.0, 0.0, 51.2]], "symbols": "F F Zn Zn F F F F Zn Zn F F F F Zn Zn F F F F Zn Zn F F F F Zn Zn F F F F Zn Zn F F F F Zn Zn F F F F Zn Zn F F F F Zn Zn F F F F Zn Zn F F F F Zn Zn F F F F Zn Zn F F F F Zn Zn F F F F Zn Zn F F F F Zn Zn F F F F Zn Zn F F F F Zn Zn F F F F Zn Zn F F F F Zn Zn F F F F Zn Zn F F F F Zn Zn F F O Y O Ga O Y O O Y O O Y O O Y O Ga O Y O O Y O Ga O Y O O Y O O Y O O Y O Ga O Y O O Y O Ga O Y O O Y O O Y O O Y O Ga O Y O O Y O Ga O Y O O Y O O Y O O Y O Ga O Y O O Y O Ga O Y O O Y O O Y O O Y O Ga O Y O O Y O Ga O Y O O Y O O Y O O Y O Ga O Y O", "substrate_atoms": 126, "positions_from_the_learned_potential_A": [[-7.97, 3.61, 6.55], [-8.43, 0.8, 6.56], [-9.22, 4.87, 7.34], [-7.17, 2.05, 7.34], [-6.1, 0.37, 8.01], [-5.61, 3.18, 8.01], [-7.94, 1.88, 9.18], [-8.45, 4.7, 9.18], [-9.4, 3.05, 9.88], [-6.99, 0.24, 9.88], [-6.11, 4.24, 10.67], [-5.6, 1.42, 10.67], [-7.95, 0.15, 11.7], [-8.44, 2.97, 11.7], [-9.37, 1.33, 12.49], [-7.02, 4.15, 12.49], [-6.1, 2.51, 13.28], [-5.61, 5.33, 13.28], [-7.95, 4.04, 14.31], [-8.44, 1.23, 14.31], [-9.37, 5.22, 15.1], [-7.02, 2.41, 15.1], [-6.1, 0.77, 15.88], [-5.61, 3.59, 15.88], [-7.95, 2.3, 16.91], [-8.44, 5.12, 16.91], [-9.37, 3.48, 17.7], [-7.02, 0.67, 17.7], [-6.1, 4.66, 18.49], [-5.61, 1.84, 18.49], [-7.99, 0.56, 19.47], [-8.45, 3.41, 19.5], [-9.37, 1.8, 20.24], [-7.05, 4.59, 20.2], [-5.81, 3.24, 20.99], [-5.7, 0.23, 21.07], [-7.93, 4.5, 22.06], [-8.23, 1.61, 21.93], [-9.39, 0.08, 22.57], [-8.41, 2.95, 23.3], [-6.02, 5.62, 23.94], [-6.31, 3.0, 23.46], [-3.29, 3.61, 6.55], [-3.74, 0.8, 6.56], [-4.54, 4.87, 7.34], [-2.49, 2.05, 7.34], [-1.41, 0.37, 8.01], [-0.93, 3.18, 8.01], [-3.26, 1.88, 9.18], [-3.77, 4.7, 9.18], [-4.72, 3.05, 9.88], [-2.31, 0.24, 9.88], [-1.42, 4.24, 10.67], [-0.92, 1.42, 10.67], [-3.26, 0.15, 11.7], [-3.76, 2.97, 11.7], [-4.68, 1.33, 12.49], [-2.34, 4.15, 12.49], [-1.42, 2.51, 13.28], [-0.92, 5.33, 13.28], [-3.26, 4.04, 14.31], [-3.76, 1.23, 14.31], [-4.68, 5.22, 15.1], [-2.34, 2.41, 15.1], [-1.42, 0.77, 15.88], [-0.92, 3.59, 15.88], [-3.26, 2.3, 16.91], [-3.76, 5.12, 16.91], [-4.68, 3.48, 17.7], [-2.34, 0.67, 17.7], [-1.42, 4.66, 18.49], [-0.92, 1.84, 18.49], [-3.2, 0.5, 19.64], [-3.63, 3.32, 19.52], [-4.59, 1.76, 20.41], [-2.3, 4.48, 20.39], [-1.18, 3.09, 21.26], [-0.93, 0.19, 21.28], [-3.4, 4.41, 22.38], [-3.75, 1.76, 22.26], [-5.36, 4.51, 22.54], [-3.04, 2.89, 23.63], [-1.0, 0.1, 24.51], [-13.41, 3.86, 24.22], [-12.65, 3.61, 6.55], [-13.11, 0.8, 6.56], [-13.91, 4.87, 7.34], [-11.85, 2.05, 7.34], [-10.78, 0.37, 8.01], [-10.29, 3.18, 8.01], [-12.62, 1.88, 9.18], [-13.13, 4.7, 9.18], [-0.04, 3.05, 9.88], [-11.67, 0.24, 9.88], [-10.79, 4.24, 10.67], [-10.28, 1.42, 10.67], [-12.63, 0.15, 11.7], [-13.13, 2.97, 11.7], [0.0, 1.33, 12.49], [-11.71, 4.15, 12.49], [-10.78, 2.51, 13.28], [-10.29, 5.33, 13.28], [-12.63, 4.04, 14.31], [-13.13, 1.23, 14.31], [0.0, 5.22, 15.1], [-11.71, 2.41, 15.1], [-10.78, 0.77, 15.88], [-10.29, 3.59, 15.88], [-12.63, 2.3, 16.91], [-13.13, 5.12, 16.91], [0.0, 3.48, 17.7], [-11.71, 0.67, 17.7], [-10.78, 4.66, 18.49], [-10.29, 1.84, 18.49], [-12.7, 0.55, 19.6], [-13.11, 3.3, 19.52], [-0.1, 1.75, 20.32], [-11.68, 4.44, 20.24], [-10.68, 2.92, 21.2], [-10.32, 0.14, 20.89], [-12.45, 4.41, 22.06], [-13.08, 1.39, 23.08], [-0.01, 5.19, 22.88], [-11.62, 3.0, 23.35], [-10.27, 1.45, 23.49], [-10.0, 4.18, 23.57], [-5.86, 5.47, 44.65], [-7.85, 4.68, 44.34], [-9.78, 5.57, 44.37], [-11.35, 4.73, 43.89], [-11.25, 2.92, 43.58], [-5.97, 1.64, 43.01], [-7.87, 2.95, 43.11], [-7.68, 0.19, 42.55], [-9.59, 1.44, 42.47], [-11.51, 0.11, 42.24], [-5.82, 2.86, 41.11], [-7.81, 4.22, 40.95], [-9.67, 2.95, 40.75], [-9.43, 0.13, 40.47], [-11.25, 4.49, 40.37], [-6.25, 5.59, 39.76], [-6.05, 1.8, 39.6], [-7.51, 2.83, 39.0], [-9.45, 1.64, 38.89], [-11.73, 2.51, 38.51], [-11.11, 5.34, 38.04], [-6.37, 4.45, 37.68], [-8.32, 5.61, 37.57], [-9.77, 4.6, 36.96], [-9.55, 2.76, 36.8], [-11.58, 1.63, 36.24], [-6.39, 2.92, 36.08], [-6.12, 0.11, 35.86], [-8.01, 1.38, 35.57], [-10.03, 5.63, 35.41], [-11.27, 2.82, 34.33], [-6.24, 4.2, 34.17], [-8.14, 2.93, 33.88], [-7.86, 0.11, 33.67], [-9.69, 4.46, 33.5], [-11.7, 5.59, 32.94], [-11.51, 1.8, 32.78], [-5.95, 2.83, 32.18], [-7.89, 1.64, 32.07], [-10.17, 2.51, 31.69], [-9.55, 5.34, 31.22], [-11.83, 4.45, 30.86], [-6.75, 5.61, 30.75], [-8.21, 4.59, 30.17], [-8.02, 2.75, 29.98], [-10.04, 1.63, 29.37], [-11.86, 2.94, 29.24], [-11.6, 0.1, 29.01], [-6.44, 1.38, 28.75], [-8.45, 5.62, 28.65], [-9.76, 2.82, 27.48], [-11.72, 4.23, 27.25], [-6.48, 2.95, 27.12], [-6.37, 0.12, 26.81], [-8.21, 4.37, 26.81], [-10.01, 5.59, 26.2], [-9.96, 1.75, 25.89], [-11.51, 2.62, 25.37], [-6.22, 1.71, 25.29], [-8.37, 2.48, 25.15], [-12.88, 5.47, 44.65], [-0.83, 4.68, 44.34], [-2.76, 5.57, 44.37], [-4.33, 4.73, 43.89], [-4.22, 2.92, 43.58], [-12.99, 1.64, 43.01], [-0.84, 2.95, 43.11], [-0.65, 0.19, 42.55], [-2.56, 1.44, 42.47], [-4.49, 0.11, 42.24], [-12.85, 2.86, 41.11], [-0.79, 4.22, 40.95], [-2.65, 2.95, 40.75], [-2.4, 0.13, 40.47], [-4.22, 4.49, 40.37], [-13.27, 5.59, 39.76], [-13.08, 1.8, 39.6], [-0.49, 2.83, 39.0], [-2.43, 1.64, 38.89], [-4.71, 2.51, 38.51], [-4.09, 5.34, 38.04], [-13.39, 4.45, 37.68], [-1.29, 5.61, 37.57], [-2.75, 4.6, 36.96], [-2.52, 2.76, 36.8], [-4.56, 1.63, 36.24], [-13.42, 2.92, 36.08], [-13.14, 0.11, 35.86], [-0.98, 1.38, 35.57], [-3.01, 5.63, 35.41], [-4.24, 2.82, 34.33], [-13.27, 4.2, 34.17], [-1.12, 2.93, 33.88], [-0.84, 0.11, 33.67], [-2.67, 4.46, 33.5], [-4.67, 5.59, 32.94], [-4.49, 1.8, 32.78], [-12.97, 2.83, 32.18], [-0.86, 1.64, 32.07], [-3.14, 2.51, 31.69], [-2.53, 5.34, 31.22], [-4.8, 4.45, 30.86], [-13.78, 5.61, 30.75], [-1.18, 4.61, 30.12], [-0.99, 2.76, 30.01], [-3.0, 1.65, 29.42], [-4.82, 2.93, 29.29], [-4.58, 0.12, 29.05], [-13.48, 1.4, 28.73], [-1.41, 0.04, 28.61], [-2.7, 2.95, 27.57], [-4.66, 4.28, 27.32], [-13.7, 3.02, 27.12], [-13.36, 0.19, 26.76], [-1.2, 4.55, 26.6], [-3.15, 0.08, 26.33], [-2.92, 1.85, 26.09], [-4.29, 2.77, 25.22], [-13.6, 1.8, 25.28], [-1.64, 2.7, 24.99]], "relaxed_positions_A": [[-7.97, 3.61, 6.55], [-8.43, 0.8, 6.56], [-9.22, 4.87, 7.34], [-7.17, 2.05, 7.34], [-6.1, 0.37, 8.01], [-5.61, 3.18, 8.01], [-7.94, 1.88, 9.18], [-8.45, 4.7, 9.18], [-9.4, 3.05, 9.88], [-6.99, 0.24, 9.88], [-6.11, 4.24, 10.67], [-5.6, 1.42, 10.67], [-7.95, 0.15, 11.7], [-8.44, 2.97, 11.7], [-9.37, 1.33, 12.49], [-7.02, 4.15, 12.49], [-6.1, 2.51, 13.28], [-5.61, 5.33, 13.28], [-7.95, 4.04, 14.31], [-8.44, 1.23, 14.31], [-9.37, 5.22, 15.1], [-7.02, 2.41, 15.1], [-6.1, 0.77, 15.88], [-5.61, 3.59, 15.88], [-7.95, 2.3, 16.91], [-8.44, 5.12, 16.91], [-9.37, 3.48, 17.7], [-7.02, 0.67, 17.7], [-6.1, 4.66, 18.49], [-5.61, 1.84, 18.49], [-8.0, 0.55, 19.44], [-8.41, 3.39, 19.45], [-9.36, 1.8, 20.24], [-7.04, 4.59, 20.22], [-5.8, 3.24, 21.0], [-5.67, 0.2, 21.06], [-7.98, 4.47, 22.01], [-8.21, 1.59, 21.9], [-9.41, 0.07, 22.56], [-8.41, 2.93, 23.31], [-6.13, 5.71, 23.86], [-6.37, 3.08, 23.5], [-3.29, 3.61, 6.55], [-3.74, 0.8, 6.56], [-4.54, 4.87, 7.34], [-2.49, 2.05, 7.34], [-1.41, 0.37, 8.01], [-0.93, 3.18, 8.01], [-3.26, 1.88, 9.18], [-3.77, 4.7, 9.18], [-4.72, 3.05, 9.88], [-2.31, 0.24, 9.88], [-1.42, 4.24, 10.67], [-0.92, 1.42, 10.67], [-3.26, 0.15, 11.7], [-3.76, 2.97, 11.7], [-4.68, 1.33, 12.49], [-2.34, 4.15, 12.49], [-1.42, 2.51, 13.28], [-0.92, 5.33, 13.28], [-3.26, 4.04, 14.31], [-3.76, 1.23, 14.31], [-4.68, 5.22, 15.1], [-2.34, 2.41, 15.1], [-1.42, 0.77, 15.88], [-0.92, 3.59, 15.88], [-3.26, 2.3, 16.91], [-3.76, 5.12, 16.91], [-4.68, 3.48, 17.7], [-2.34, 0.67, 17.7], [-1.42, 4.66, 18.49], [-0.92, 1.84, 18.49], [-3.2, 0.51, 19.61], [-3.62, 3.32, 19.5], [-4.58, 1.75, 20.44], [-2.32, 4.5, 20.42], [-1.16, 3.1, 21.23], [-0.92, 0.17, 21.28], [-3.4, 4.41, 22.37], [-3.65, 1.76, 22.21], [-5.38, 4.53, 22.57], [-3.03, 2.87, 23.64], [-1.01, 0.11, 24.5], [-13.4, 3.89, 24.23], [-12.65, 3.61, 6.55], [-13.11, 0.8, 6.56], [-13.91, 4.87, 7.34], [-11.85, 2.05, 7.34], [-10.78, 0.37, 8.01], [-10.29, 3.18, 8.01], [-12.62, 1.88, 9.18], [-13.13, 4.7, 9.18], [-0.04, 3.05, 9.88], [-11.67, 0.24, 9.88], [-10.79, 4.24, 10.67], [-10.28, 1.42, 10.67], [-12.63, 0.15, 11.7], [-13.13, 2.97, 11.7], [0.0, 1.33, 12.49], [-11.71, 4.15, 12.49], [-10.78, 2.51, 13.28], [-10.29, 5.33, 13.28], [-12.63, 4.04, 14.31], [-13.13, 1.23, 14.31], [0.0, 5.22, 15.1], [-11.71, 2.41, 15.1], [-10.78, 0.77, 15.88], [-10.29, 3.59, 15.88], [-12.63, 2.3, 16.91], [-13.13, 5.12, 16.91], [0.0, 3.48, 17.7], [-11.71, 0.67, 17.7], [-10.78, 4.66, 18.49], [-10.29, 1.84, 18.49], [-12.71, 0.55, 19.57], [-13.09, 3.28, 19.49], [-0.1, 1.74, 20.31], [-11.69, 4.45, 20.25], [-10.67, 2.96, 21.13], [-10.34, 0.15, 20.87], [-12.48, 4.4, 22.06], [-13.1, 1.42, 23.04], [0.01, 5.22, 22.92], [-11.64, 3.02, 23.42], [-10.3, 1.49, 23.42], [-10.01, 4.19, 23.56], [-5.89, 5.5, 44.67], [-7.88, 4.72, 44.36], [-9.82, 5.61, 44.39], [-11.38, 4.76, 43.91], [-11.28, 2.96, 43.6], [-6.0, 1.67, 43.03], [-7.9, 2.98, 43.13], [-7.71, 0.22, 42.57], [-9.62, 1.48, 42.49], [-11.54, 0.14, 42.26], [-5.85, 2.89, 41.13], [-7.84, 4.26, 40.97], [-9.7, 2.98, 40.77], [-9.46, 0.16, 40.49], [-11.28, 4.52, 40.39], [-6.28, 5.62, 39.78], [-6.08, 1.83, 39.62], [-7.54, 2.86, 39.02], [-9.48, 1.67, 38.9], [-11.76, 2.54, 38.53], [-11.14, 5.37, 38.06], [-6.4, 4.48, 37.69], [-8.35, 5.64, 37.59], [-9.81, 4.63, 36.98], [-9.58, 2.79, 36.82], [-11.61, 1.66, 36.26], [-6.42, 2.95, 36.09], [-6.15, 0.14, 35.88], [-8.04, 1.41, 35.59], [-10.06, 5.66, 35.43], [-11.3, 2.85, 34.35], [-6.28, 4.23, 34.19], [-8.18, 2.96, 33.9], [-7.89, 0.14, 33.69], [-9.73, 4.49, 33.52], [-11.73, 5.62, 32.96], [-11.54, 1.83, 32.8], [-5.98, 2.86, 32.2], [-7.92, 1.67, 32.08], [-10.2, 2.54, 31.71], [-9.58, 5.37, 31.24], [-11.86, 4.48, 30.87], [-6.78, 5.64, 30.77], [-8.24, 4.62, 30.2], [-8.04, 2.79, 29.98], [-10.08, 1.65, 29.42], [-11.89, 2.97, 29.25], [-11.63, 0.13, 29.02], [-6.48, 1.41, 28.78], [-8.49, 5.65, 28.67], [-9.78, 2.82, 27.5], [-11.76, 4.24, 27.29], [-6.5, 2.97, 27.13], [-6.41, 0.13, 26.83], [-8.25, 4.38, 26.85], [-10.05, 5.57, 26.21], [-9.99, 1.74, 25.93], [-11.54, 2.6, 25.38], [-6.26, 1.72, 25.33], [-8.41, 2.43, 25.15], [-12.91, 5.5, 44.67], [-0.86, 4.72, 44.36], [-2.79, 5.61, 44.39], [-4.36, 4.76, 43.91], [-4.25, 2.96, 43.6], [-13.02, 1.67, 43.03], [-0.87, 2.98, 43.13], [-0.68, 0.22, 42.57], [-2.59, 1.48, 42.49], [-4.52, 0.14, 42.26], [-12.88, 2.89, 41.13], [-0.82, 4.26, 40.97], [-2.68, 2.98, 40.77], [-2.43, 0.16, 40.49], [-4.25, 4.52, 40.39], [-13.3, 5.62, 39.78], [-13.11, 1.83, 39.62], [-0.52, 2.86, 39.02], [-2.46, 1.67, 38.9], [-4.74, 2.54, 38.53], [-4.12, 5.37, 38.06], [-13.42, 4.48, 37.69], [-1.32, 5.64, 37.59], [-2.78, 4.63, 36.98], [-2.55, 2.79, 36.82], [-4.59, 1.66, 36.26], [-13.45, 2.95, 36.09], [-13.17, 0.14, 35.88], [-1.01, 1.41, 35.59], [-3.04, 5.66, 35.43], [-4.27, 2.85, 34.35], [-13.3, 4.23, 34.19], [-1.15, 2.96, 33.9], [-0.87, 0.14, 33.69], [-2.7, 4.49, 33.52], [-4.7, 5.62, 32.96], [-4.52, 1.83, 32.8], [-13.0, 2.86, 32.2], [-0.89, 1.67, 32.08], [-3.18, 2.54, 31.71], [-2.56, 5.37, 31.24], [-4.83, 4.48, 30.87], [-13.81, 5.64, 30.77], [-1.22, 4.64, 30.15], [-1.01, 2.79, 30.01], [-3.03, 1.68, 29.46], [-4.85, 2.96, 29.3], [-4.61, 0.16, 29.07], [-13.51, 1.42, 28.76], [-1.46, 0.06, 28.62], [-2.74, 2.95, 27.58], [-4.69, 4.3, 27.38], [-13.73, 3.03, 27.13], [-13.4, 0.2, 26.77], [-1.24, 4.55, 26.63], [-3.19, 0.08, 26.31], [-2.95, 1.85, 26.1], [-4.32, 2.74, 25.2], [-13.64, 1.81, 25.31], [-1.66, 2.71, 25.01]], "largest_force_eV_per_A": 0.052}, "notes_on_the_results": {"warnings": ["In the slab of Y₃GaO₆, the elements' potentials have shifted from the bulk's by amounts that differ by 0.25 eV, and their mean places its edges.", "The joined cell has rearranged, moving an atom of F in ZnF₂ by 1.7 Å, and another search could end elsewhere.", "The crystals have begun to react or mix, and the values include that. These atoms have lost at least half of their shortest bonds to their own crystal, and are bonded to the other: 2 F of ZnF₂ (from Zn to Y) and 1 Zn of ZnF₂ (from F to O)."]}, "run_times": ["structure search with the learned potential PET-MAD and D3 (246 atoms): 965 s on 16 vCPUs (AMD EPYC).", "r²SCAN+rVV10 potentials and edges of a bulk crystal in our DFT code, 2 runs (6 to 20 atoms): 5 to 9 s each on 16 vCPUs (AMD EPYC).", "HSE06 band edges of a bulk crystal in our DFT code (6 atoms): 7 s on 16 vCPUs (AMD EPYC).", "HSE06 band edges of a bulk crystal in our DFT code (20 atoms): 7 s on 60 vCPUs (AMD EPYC).", "r²SCAN+rVV10 relaxation of a slab in our DFT code, 3 runs (120 to 246 atoms): 104 to 2,199 s each on 16 vCPUs (Intel Xeon).", "r²SCAN+rVV10 single point of a slab in our DFT code, 3 runs (120 to 246 atoms): 68 to 780 s each on 16 vCPUs (Intel Xeon)."]}